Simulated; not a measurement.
{"property": "how strain changes a point defect's energies", "host": "α-Al2O3", "formula": "Al2O3", "defect": "La on a site of Al paired with Mg on a site of Al", "symbol": "La_Al–Mg_Al", "method": "Plane-wave PAW DFT, in a supercell of 190 sites with one k-point away from Γ, Gaussian smearing of 0.01 eV and no symmetry, at 0 K and without vibrations, dispersion or spin–orbit coupling. Each charge starts from its own lowest site, structure and spin, which a search of many sites, rebonded shapes and random moves had found in r²SCAN and HSE06, without strain and with an older build. HSE06 relaxed the atoms to 0.005 eV/Å without strain, and to 0.01 at each strain of the series. DD-r²SCAN and r²SCAN each moved the atoms again, without strain. Each method has its own lattice and elastic constants, and its cutoff's middle is 510 eV in HSE06, 570 eV in DD-r²SCAN and 570 eV in r²SCAN. DD-r²SCAN is a dielectric-dependent global hybrid on r²SCAN, whose 32.2% of exact exchange is the inverse of r²SCAN's optical permittivity. G₀W₀ gives only the slope of the host's gap, on r²SCAN's orbitals and lattice and among 4×4×4 k-points. Each relaxed cell was searched for lower electronic states, with an open shell's net spin held. A strained one starts from the unstrained structure and magnetic order, so another form may come lower under strain. Dipoles come from the stress less the perfect supercell's, averaged over the defect's own symmetry. Charged formation energies have Kumagai and Oba's correction, with r²SCAN's static permittivity and its slope in the strain. Their dipoles take the band edge's own slope, in place of the program's estimated offset.", "known_error": "Against measurements, and as a share of their mean size, HSE06 missed the volumes of 12 dopants in Si, Ge, GaAs and diamond by 20% on average, the pressure shifts of 16 levels in Si, Ge, GaAs and InP by 19%, and the traceless dipoles of 6 defects in Si and diamond by 26%, with every clear sign right. Most of those levels' shifts are largely the band's own. No other host was checked, and so no oxide or nitride.", "definitions": "Strain and stress are positive in tension. The conventional cell's a lies along x and its b in the plane of x and y, and tensors are listed as xx, yy, zz, yz, xz and xy. The elastic dipole is minus the formation energy's slope in the strain, with the atoms' chemical potentials fixed. The relaxation volume is that energy's slope in the pressure, where 1 Å³ is 6.24 meV/GPa. It's the crystal's change of volume at a fixed number of sites. An atom's listed neighbours are only its nearest, and may leave out bonds that are over about a tenth longer. A charged defect's values depend on where its electrons go, and have the Fermi level tied to the valence band's top unless they name the conduction band. Where a strain splits either edge, dipoles and slopes take its mean, while the series takes the highest valence state and the lowest conduction one. Under biaxial strain the crystal is a film on the named plane with a free face, and under uniaxial stress a bar along the named direction with free sides, both by linear elasticity. Slopes are for the printed orientation under each equivalent plane or direction. The series takes at each sign the one that lowers the energy most, as if the defect could turn. Each charge is oriented and turned by itself, so the difference of two charges' printed slopes needn't be a level's. The values hold only for the printed form and its copies under the host's symmetry. Any form on an unlike site or along an unlike bond wasn't strained, though it can lie close in energy and have slopes of the other sign.", "notes": ["By the search it can also take the charge +1 and +2, at which it wasn't strained.", "All the methods share a supercell and k-point that needn't have the host's symmetry. Where an unpaired electron has nearly equal orbitals to choose from, that can pick one or turn the dipole."], "host_crystal": {"space_group": "R-3c", "a_b_c_Å": {"HSE06": [4.753, 4.753, 12.98], "DD-r²SCAN": [4.719, 4.719, 12.89], "r²SCAN": [4.759, 4.759, 12.996]}, "volume_per_atom_Å3": {"HSE06": 8.46, "DD-r²SCAN": 8.29, "r²SCAN": 8.5}, "bulk_modulus_GPa": {"HSE06": 258, "DD-r²SCAN": 277, "r²SCAN": 255}, "elastic_constants_in_HSE06_GPa": {"C11": 500, "C12": 166, "C13": 121, "C14": 21, "C24": -21, "C33": 503, "C44": 150, "C56": 21, "C66": 167}, "band_gap_eV": {"HSE06": 8.17, "DD-r²SCAN": 10.51, "r²SCAN": 7.15}, "gap_under_pressure_meV_per_GPa": {"HSE06": 51.3, "DD-r²SCAN": 50.2, "r²SCAN": 49.6, "G₀W₀": 56.8}, "dipole_to_add_per_unit_charge_for_the_conduction_band_in_HSE06_eV": [17.6, 17.6, 5.3, 0.0, 0.0, 0.0]}, "states": [{"charge": 0, "net_spin_μB": 1, "structure_in_HSE06": {"point_group_within_0.04_Å": "1", "in_words": "One La has 3 O at 2.14 to 2.18 Å, 3 O at 2.45 to 2.52 Å, 3 O at 2.79 to 2.93 Å and 5 Al at 2.97 to 3.09 Å, and lies 0.58 Å from a site of Al, which in the perfect crystal has 6 neighbours at a mean 1.91 Å. One Mg has 4 O at 1.88 to 2.00 Å and 2 O at 2.15 to 2.26 Å, and lies 0.20 Å from a site of Al, which in the perfect crystal has 6 neighbours at a mean 1.91 Å. The host's other largest moves are O by 0.62 Å, O by 0.43 Å and O by 0.40 Å. The largest moments, in μB, are 0.45 on O and 0.38 on O.", "nearest_atoms_Å": ["Mg -1.15 0.69 -0.90", "La 1.15 -0.69 0.90", "O -2.13 2.15 -1.58", "O 0.69 0.74 -1.48", "O -1.92 -0.96 -1.63", "O -1.01 -0.58 0.63", "O 2.40 1.02 0.61", "O 2.20 -2.55 0.61", "O -0.34 1.91 0.69", "O -2.70 0.68 0.76", "O 0.44 0.58 2.87", "O 0.52 -2.06 2.84", "O 2.77 -0.68 2.82", "O 0.37 -2.04 -1.42", "Al 1.26 2.15 -0.24", "Al -1.28 -2.17 -0.30", "O 2.89 -0.83 -1.45", "Al -1.20 0.71 2.04", "Al 1.27 -3.52 1.99", "Al 3.68 0.69 1.99"]}, "Bader_charges_and_volumes_in_HSE06": "La +2.12 e and 14.7 Å³; Mg +1.74 e and 4.3 Å³; the perfect host's Al +2.59 e and 3.1 Å³; the perfect host's O -1.72 e and 12.0 Å³", "elastic_dipole_eV": {"HSE06": [38.2, 40.4, 25.4, 0.0, -0.7, 3.3], "DD-r²SCAN": [40.7, 43.4, 27.4, -0.2, -0.7, 3.6], "r²SCAN": [38.8, 39.6, 24.3, 0.5, -1.0, 2.5]}, "relaxation_volume_Å3": {"HSE06": 21.3, "DD-r²SCAN": 21.3, "r²SCAN": 21.3}, "slopes_of_the_formation_energy": {"meV_per_%_of_biaxial_strain": {"(0 0 1)": {"HSE06": -663, "DD-r²SCAN": -709, "r²SCAN": -669}}, "meV_per_%_of_strain_under_uniaxial_stress": {"[1 0 0]": {"HSE06": -218, "DD-r²SCAN": -233, "r²SCAN": -229}, "[0 1 0]": {"HSE06": -202, "DD-r²SCAN": -217, "r²SCAN": -210}, "[1 1 0]": {"HSE06": -277, "DD-r²SCAN": -301, "r²SCAN": -269}}}}, {"charge": -1, "net_spin_μB": 0, "structure_in_HSE06": {"point_group_within_0.1_Å": "1", "in_words": "One La has 3 O at 2.11 to 2.15 Å, 3 O at 2.48 to 2.50 Å, 3 O at 2.83 to 2.88 Å and 3 Al at 3.00 to 3.04 Å, and lies 0.57 Å from a site of Al, which in the perfect crystal has 6 neighbours at a mean 1.91 Å. One Mg has 6 O at 1.91 to 2.14 Å and 2 Al at 2.72 to 2.75 Å, and lies on a site of Al, which in the perfect crystal has 6 neighbours at a mean 1.91 Å. The host's other largest moves are O by 0.49 Å, O by 0.48 Å and O by 0.45 Å.", "nearest_atoms_Å": ["Mg -1.22 0.68 -0.83", "La 1.22 -0.68 0.83", "O -2.13 2.16 -1.64", "O -1.93 -0.94 -1.68", "O 0.66 0.77 -1.54", "O -0.88 -0.66 0.62", "O -0.34 1.94 0.62", "O -2.74 0.78 0.67", "O 2.21 -2.57 0.54", "O 2.41 1.08 0.54", "O 0.43 0.60 2.80", "O 0.53 -2.06 2.80", "O 2.78 -0.65 2.79", "Al -1.22 0.70 1.89", "Al -3.52 2.08 -0.28", "O 0.37 -2.04 -1.50", "O 2.88 -0.80 -1.51", "Al 3.68 0.73 1.93", "Al 1.26 -3.51 1.93"]}, "Bader_charges_and_volumes_in_HSE06": "La +2.09 e and 14.7 Å³; Mg +1.74 e and 4.3 Å³", "elastic_dipole_eV": {"HSE06": [44.7, 45.2, 17.8, 0.6, -1.0, 1.1], "DD-r²SCAN": [47.7, 48.2, 19.2, 0.7, -1.1, 1.2], "r²SCAN": [44.7, 45.2, 17.7, 0.6, -1.1, 1.1]}, "relaxation_volume_Å3": {"HSE06": 21.9, "DD-r²SCAN": 21.8, "r²SCAN": 22.1}, "relaxation_volume_with_the_Fermi_level_at_the_conduction_band_Å3": {"HSE06": 13.7, "DD-r²SCAN": 13.8, "r²SCAN": 14.2}, "slopes_of_the_formation_energy": {"meV_per_%_of_biaxial_strain": {"(0 0 1)": {"HSE06": -813, "DD-r²SCAN": -866, "r²SCAN": -815}}, "meV_per_%_of_strain_under_uniaxial_stress": {"[1 0 0]": {"HSE06": -281, "DD-r²SCAN": -301, "r²SCAN": -283}, "[0 1 0]": {"HSE06": -273, "DD-r²SCAN": -293, "r²SCAN": -276}, "[1 1 0]": {"HSE06": -301, "DD-r²SCAN": -323, "r²SCAN": -304}}}}], "levels": [{"transition": "(0/-1)", "above_the_valence_band_eV": {"HSE06": 1.5, "DD-r²SCAN": 2.46, "r²SCAN": 0.93}, "growth_of_its_distance_from_the_valence_band_meV_per_GPa": {"HSE06": 4, "DD-r²SCAN": 3, "r²SCAN": 5}, "growth_of_its_distance_from_the_conduction_band_meV_per_GPa": {"HSE06": 48, "DD-r²SCAN": 47, "r²SCAN": 44}}], "agreement_of_the_methods": "Each of the defect's volumes and slopes has 3 methods. Of the 13 that aren't close to zero, they agree on every sign, and their range is a median 7% of the largest size. They agree on the order of the charges' volumes.", "series_in_HSE06": {"hydrostatic_pressure": {"volume_change_%": [-1.5, 0.0, 1.5], "pressure_GPa": [3.99, 0.0, -3.74], "band_gap_eV": [8.369, 8.17, 7.973], "charge_0": {"change_in_formation_energy_meV": [519, 0, -510], "mean_distance_from_La_to_its_3_nearest_O_Å": [2.146, 2.155, 2.166], "mean_distance_from_Mg_to_its_4_nearest_O_Å": [1.934, 1.944, 1.954]}, "charge_-1": {"change_in_formation_energy_meV": [534, 0, -524], "mean_distance_from_La_to_its_3_nearest_O_Å": [2.129, 2.138, 2.146], "mean_distance_from_Mg_to_its_6_nearest_O_Å": [2.01, 2.022, 2.034]}, "(0/-1)_above_the_valence_band_eV": [1.518, 1.504, 1.49]}, "biaxial_strain_on_(0 0 1)": {"strain_%": [-2.0, -1.0, 0.0, 1.0, 2.0], "stress_GPa": [-13.01, -6.29, 0.0, 5.88, 11.37], "volume_change_per_unit_strain": 1.52, "band_gap_eV": [8.594, 8.408, 8.17, 7.843, 7.519], "rise_of_the_valence_top_beyond_its_mean_slope_meV": [222, 88, 0, -2, -6], "charge_0": {"change_in_formation_energy_meV": [1357, 671, 0, -655, -1296], "mean_distance_from_La_to_its_3_nearest_O_Å": [2.128, 2.142, 2.155, 2.169, 2.184], "mean_distance_from_Mg_to_its_4_nearest_O_Å": [1.917, 1.93, 1.944, 1.957, 1.971]}, "charge_-1": {"change_in_formation_energy_meV": [1443, 735, 0, -801, -1579], "mean_distance_from_La_to_its_3_nearest_O_Å": [2.112, 2.125, 2.138, 2.151, 2.164], "mean_distance_from_Mg_to_its_6_nearest_O_Å": [1.996, 2.009, 2.022, 2.036, 2.05]}, "(0/-1)_above_the_valence_band_eV": [1.589, 1.568, 1.504, 1.358, 1.221]}, "uniaxial_stress_along_[1 0 0]_unless_another_is_named": {"strain_%": [-1.0, 0.0, 1.0], "stress_GPa": [-4.3, 0.0, 4.23], "volume_change_per_unit_strain": 0.53, "band_gap_eV": [8.242, 8.17, 8.053], "rise_of_the_valence_top_beyond_its_mean_slope_meV": [40, 0, 0], "charge_0": {"direction": ["[0 1 0]", null, "[1 1 0]"], "change_in_formation_energy_meV": [201, 0, -277], "mean_distance_from_La_to_its_3_nearest_O_Å": [2.152, 2.155, 2.161], "mean_distance_from_Mg_to_its_4_nearest_O_Å": [1.939, 1.944, 1.947]}, "charge_-1": {"direction": ["[0 1 0]", null, "[1 1 0]"], "change_in_formation_energy_meV": [233, 0, -300], "mean_distance_from_La_to_its_3_nearest_O_Å": [2.134, 2.138, 2.143], "mean_distance_from_Mg_to_its_6_nearest_O_Å": [2.019, 2.022, 2.029]}, "(0/-1)_above_the_valence_band_eV": [1.536, 1.504, 1.481]}}, "run_times": ["HSE06 relaxation and search for lower states of the perfect supercell, in the DFT code (190 atoms): 35 s on one H200.", "HSE06 relaxation and search for lower states, in the DFT code, 2 runs (190 atoms): 27 to 31 s each on one H100.", "HSE06 relaxations and searches for lower states under strain of the perfect supercell, in the DFT code (190 atoms): 43 s on one H100.", "HSE06 relaxations and searches for lower states under strain of the perfect supercell, in the DFT code, 3 runs (190 atoms): 38 to 74 s each on one H200.", "HSE06 relaxations and searches for lower states under strain, in the DFT code, 2 runs (190 atoms): 171 to 235 s each on one H100.", "DD-r²SCAN relaxation and search for lower states of the perfect supercell, in the DFT code (190 atoms): 36 s on one H200.", "DD-r²SCAN relaxation and search for lower states, in the DFT code, 2 runs (190 atoms): 35 to 68 s each on one H100.", "r²SCAN relaxation and search for lower states of the perfect supercell, in the DFT code (190 atoms): 118 s on 8 vCPUs (AMD EPYC).", "r²SCAN relaxation and search for lower states, in the DFT code, 2 runs (190 atoms): 171 to 336 s each on 8 vCPUs (AMD EPYC 9755)."]}